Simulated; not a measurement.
{"property": "cleavage with guests", "host": "CoSi2", "host_structure": "fluorite-type", "plane": "(1 1 1)", "guest": "B on Si sites", "coverage": "2.05 per nm², which is 1 in 4 of the plane's own cells", "series": ["The cleavage of fluorite-type CoSi2 on (1 1 1), with guests on Si sites, 1 in 4 cells", "The cleavage of fluorite-type CoSi2 on (1 1 1), with B on Si sites"], "definition": "The guests lie in an ordered sheet at the cut. The work of separation is the energy to part the crystal at a cut, per unit area, and so is the sum of the two new faces' energies. The rigid one moves the two sides apart with no atom relaxed, and the traction is its slope with the opening. The relaxed work's change for each guest is the guest's energy on the new face less that in the crystal, which is the segregation energy in Rice and Wang's theory of embrittlement. A negative one weakens the crystal. The number of guests is fixed, as in a fast fracture, and every cell is neutral. The relaxed work takes them from their lowest form in the crystal to their lowest on a face, and the rigid one parts the crystal as it has relaxed around them. The rigid values are those of one cut. The cut one layer further along, or one that leaves the guests on the other half, can be weaker. Other defects of the same atoms in the crystal, such as an interstitial guest beside a vacancy, weren't searched, and may be lower. The z axis is the plane's normal, so a slab's upper face is (1 1 1).", "method": "r²SCAN in VASP 6.6.1 (a patched build), on 48 sites that are 12.3 Å thick, in a cell of 7.51 × 7.51 Å at 60°, with about 12.5 Å of vacuum once they're apart. The learned potential PET-MAD ranked the plane's cuts, of which r²SCAN's lowest was taken, and searched the clean faces for a reconstruction in this cell. It then relaxed the guest from the faces' outermost Si sites, and from each sort of Si site in the crystal, in 22 relaxations. r²SCAN relaxed the lowest forms, and every value and structure here is DFT's. In the crystal the plane's lattice was held, and the cell's lean and height relaxed on the coarser mesh, so the traction at no opening isn't quite zero. The search held that lean, so it may have missed a lower form that needs a slide. The guest was given no moment of its own in its relaxations. In the guest's relaxations, the host's own atoms were given moments only on a face whose clean form has some. Proposed forms in which a layer peels off were left out, since in a metastable crystal they begin another phase. So were clean faces on which the search's heat or hard shakes had put an atom on another element's site, or sunk one metal below another, which takes diffusion. The slab's middle, with 16 of its atoms, was held as in the crystal. The rest was relaxed on 12 k-points, and the energy is on 36 k-points, with Methfessel–Paxton smearing of 0.2 eV and, where its faces differ, a dipole correction. A relaxation had that only if the slab has a gap and its two vacuum levels differ by over 1 eV. The closed cell has the same points in the plane, and its cut was opened by lengthening its third vector, with fewer points along that as it opens, which can move the curve's tail by up to 3% of the work. All values are from plane waves to 600 eV and the PAW datasets Co_sv_GW, Si and B_GW. Stresses were corrected for the basis's Pulay stress. Moments, parallel on each face, were tried on any d elements among the atoms that lose bonds. A magnetic state is given if it's over 4 meV lower, so where moments are just setting in, a traction can be too high by a few per cent of the peak. PBEsol, RPBE and r²SCAN+rVV10 repeated the key energies, and the traction at r²SCAN's peak, as single points on its structures, strained to their own lattices, but for r²SCAN+rVV10, which is on r²SCAN's. The other functionals had the starting moments of r²SCAN's magnetic states, and tried no others. Bader's charges are from critic2. Neighbours are listed out to 2.81 Å, or to 1.22 times the nearest one's distance if that is more, and gaps are those on the k-mesh. There is no spin–orbit coupling, zero-point motion or temperature.", "known_errors": "Values of this sort haven't been checked against measurements. In a few tests, a finer k-mesh, a thicker slab or single points in a second code, our DFT code, moved a guest's change in the relaxed work by about 0.01 eV, or under 1% of its cell's work. A harder search of 9 random cases moved none by over 0.01 eV. Those forms are included, but a face, or a guest on a site, may have a lower one too. The changes in the rigid work and the traction depend far more on the guest's form, and on how it lies to the cut: with N in AlN, two equally low forms give the first as 0.0 and −1.0 eV. ", "doubts": ["Some of these results are doubtful; see the notes after them."], "change_in_the_relaxed_work_eV_per_guest": {"r2SCAN": -0.49, "PBEsol": -0.43, "RPBE": -0.38, "r2SCAN+rVV10": -0.47}, "agreement_on_that_change": "The methods agree on the sign. They span 0.11 eV, or 25% of their mean size.", "change_in_the_relaxed_work_percent": {"r2SCAN": -4.8, "PBEsol": -4.1, "RPBE": -4.6, "r2SCAN+rVV10": -4.0}, "change_in_the_rigid_work_eV_per_guest": {"r2SCAN": 0.59, "PBEsol": 0.7, "RPBE": 0.61, "r2SCAN+rVV10": 0.63}, "change_in_the_peak_traction_percent": {"r2SCAN": 1.2, "PBEsol": 4.7, "RPBE": 4.4, "r2SCAN+rVV10": 0.9}, "agreement_on_the_traction's_change": "A method is within 1.5 percentage points of zero, so the sign is unsure. The methods span 3.8 percentage points, or 136% of their mean size.", "relaxed_work_of_separation_J_per_m2": {"with_guests": {"r2SCAN": 3.2, "PBEsol": 3.28, "RPBE": 2.51, "r2SCAN+rVV10": 3.69}, "clean": {"r2SCAN": 3.36, "PBEsol": 3.42, "RPBE": 2.63, "r2SCAN+rVV10": 3.84}}, "peak_traction_GPa": {"with_guests": {"r2SCAN": 31.1, "PBEsol": 30.5, "RPBE": 26.3, "r2SCAN+rVV10": 32.1}, "clean": {"r2SCAN": 30.7, "PBEsol": 29.2, "RPBE": 25.2, "r2SCAN+rVV10": 31.8}}, "cut": {"bonds_broken_in_the_cell": "8 Co–Si of 2.30 Å, 12 Si–Si of 2.66 Å", "outermost_atoms": "4 Si on both faces", "gap_between_its_atomic_planes_ang": 1.53}, "perfect_crystal_r2SCAN": {"space_group": "Fm-3m (225)", "conventional_cell_to_which_the_indices_refer": {"a_ang": 5.313}, "atoms": [{"element": "Si", "neighbours_ang": "4 Co at 2.300, 6 Si at 2.656", "bader_charge_e": 0.61}, {"element": "Co", "neighbours_ang": "8 Si at 2.300", "bader_charge_e": -1.22}]}, "guest_in_the_crystal_r2SCAN": {"distance_from_the_cut's_middle_ang": 1.0, "neighbours_ang": "1 Co at 2.018, 1 Co at 2.086, 2 Co at 2.171, 1 Si at 2.285, 2 Si at 2.310", "bader_charge_e": -0.33, "expansion_along_the_normal_ang": -0.14, "slide_of_the_two_halves_past_each_other_ang": 0.26, "starts_on_the_coarser_mesh": [{"start": "one of the search's", "energy_eV": 0.22, "distance_from_the_cut's_middle_ang": 1.23, "neighbours_ang": "3 Co at 2.103, 3 Si at 2.382, 1 Co at 2.563"}, {"start": "one of the search's", "ended": "as the one given"}], "structure": {"cell_ang": [[7.513, 0.0, 0.0], [3.757, 6.507, 0.0], [-3.533, -2.04, 12.127]], "atoms_ang": ["Si 0.094 0.055 0.811", "Co 1.988 1.148 1.563", "Si -1.778 -1.026 2.219", "Si 1.996 1.153 3.835", "Co 3.880 2.241 4.573", "Si 0.112 0.065 5.295", "Si 3.896 2.250 6.859", "Co 5.777 3.335 7.612", "Si 1.981 1.144 8.281", "Si 5.860 3.383 9.862", "Co 7.728 4.462 10.639", "Si 2.061 3.261 0.857", "Co 3.892 4.391 1.514", "Si 0.094 2.288 2.207", "Si 3.877 4.410 3.810", "Co 5.779 5.474 4.507", "Si 1.998 3.324 5.307", "Si 5.748 5.494 6.828", "Co 7.639 6.585 7.599", "Si 3.884 4.376 8.398", "Si 7.604 6.650 9.892", "Co 9.327 7.832 10.790", "Si 5.796 5.490 11.343", "Si 3.854 0.155 0.857", "Co 5.749 1.175 1.514", "Si 2.028 -1.062 2.207", "Si 5.758 1.153 3.810", "Co 7.629 2.268 4.507", "Si 3.877 0.068 5.307", "Si 7.631 2.231 6.828", "Co 9.522 3.324 7.599", "Si 5.732 1.176 8.398", "Si 9.561 3.261 9.892", "Co 11.446 4.162 10.790", "Si 7.652 2.275 11.343", "Si 5.714 3.299 0.668", "Co 7.662 4.424 1.007", "Si 3.884 2.243 2.314", "Si 7.636 4.409 3.700", "Co 9.487 5.477 4.500", "Si 5.757 3.324 5.316", "Si 9.494 5.481 6.806", "Co 11.343 6.549 7.634", "Si 7.660 4.423 8.332", "Si 11.298 6.523 9.921", "Co 13.162 7.599 10.550", "Si 9.572 5.527 11.400", "B 3.558 2.055 11.156"]}}, "guest_on_a_face_r2SCAN": {"face": "upper", "height_over_the_host's_outermost_atom_ang": -0.56, "neighbours_ang": "3 Co at 2.092, 3 Si at 2.289", "bader_charge_e": -0.4, "work_function_eV": {"upper_face": 5.08, "lower_face": 5.21}, "starts_on_the_coarser_mesh": [{"start": "one of the search's", "ended": "as the one given"}], "structure": {"cell_ang": [[7.513, 0.0, 0.0], [3.757, 6.507, 0.0], [0.0, 0.0, 23.2]], "atoms_ang": ["Si 0.000 -0.001 6.368", "Co 1.878 1.083 7.023", "Si -1.876 -1.084 7.785", "Si 1.880 1.084 9.319", "Co 3.757 2.168 10.084", "Si 0.000 -0.001 10.851", "Si 3.757 2.168 12.385", "Co 5.635 3.252 13.151", "Si 1.881 1.085 13.865", "Si 5.621 3.244 15.445", "Co 7.513 4.337 16.188", "Si 1.876 3.254 6.377", "Co 3.757 4.337 7.023", "Si 0.000 2.165 7.785", "Si 3.757 4.335 9.319", "Co 5.635 5.421 10.084", "Si 1.878 3.252 10.851", "Si 5.635 5.421 12.385", "Co 7.513 6.506 13.151", "Si 3.757 4.333 13.865", "Si 7.513 6.522 15.445", "Co 9.324 7.629 16.155", "Si 5.611 5.435 16.789", "Si 3.757 -0.004 6.377", "Co 5.635 1.083 7.023", "Si 1.876 -1.084 7.785", "Si 5.633 1.084 9.319", "Co 7.513 2.168 10.084", "Si 3.757 -0.001 10.851", "Si 7.513 2.168 12.385", "Co 9.392 3.252 13.151", "Si 5.632 1.085 13.865", "Si 9.406 3.244 15.445", "Co 11.270 4.259 16.155", "Si 7.513 2.140 16.789", "Si 5.637 3.254 6.377", "Co 7.513 4.337 7.045", "Si 3.757 2.168 7.790", "Si 7.513 4.337 9.334", "Co 9.392 5.421 10.084", "Si 5.635 3.252 10.851", "Si 9.392 5.421 12.385", "Co 11.270 6.506 13.151", "Si 7.513 4.337 13.887", "Si 11.270 6.506 15.456", "Co 13.216 7.629 16.155", "Si 9.416 5.435 16.789", "B 3.757 2.168 16.224"]}}, "clean_slab_r2SCAN": {"work_function_eV": 5.18, "largest_move_from_the_crystal's_sites_ang": 0.13}, "rigid_opening_with_guests_r2SCAN": {"columns": ["opening_ang", "energy_J_per_m2", "traction_GPa", "largest_moment_muB"], "rows": ["0 | 0.0 | 0.11 | –", "0.25 | 0.405 | 26.9 | –", "0.45 | 0.999 | 31.1 | –", "0.65 | 1.593 | 28.0 | –", "0.9 | 2.209 | 21.4 | –", "1.4 | 2.984 | 10.3 | –", "2.2 | 3.451 | 3.26 | –", "apart | 3.678 | – | 0.51"]}, "rigid_opening_clean_r2SCAN": {"columns": ["opening_ang", "energy_J_per_m2", "traction_GPa"], "rows": ["0 | 0.0 | 0.26", "0.25 | 0.413 | 27.4", "0.45 | 1.008 | 30.7", "0.65 | 1.592 | 27.8", "0.9 | 2.206 | 21.7", "1.4 | 2.965 | 8.74", "2.2 | 3.303 | 2.13", "apart | 3.483 | –"]}, "notes_on_the_results": {"doubts": ["From either of two starts, a single point for PBEsol's value kept under half the moments of the state that it repeats, so it may be another magnetic state's.", "From either of two starts, a single point for RPBE's value kept under half the moments of the state that it repeats, so it may be another magnetic state's.", "r²SCAN gave the host's atoms at the faces moments of up to 0.51 μB, though the crystal isn't a magnet. It tends to overstate metals' magnetism."]}, "run_times": ["r²SCAN relaxation of the crystal, in VASP (3 atoms): 308 s on 16 vCPUs (AMD EPYC).", "a search of cuts and their faces on the learned potential PET-MAD (12 atoms): 137 s on 16 vCPUs (AMD EPYC).", "r²SCAN relaxation of a slab, in VASP (12 atoms): 351 s on 16 vCPUs (AMD EPYC).", "r²SCAN trial of moments, in VASP (12 atoms): 298 s on 16 vCPUs (AMD EPYC).", "r²SCAN relaxation of a slab, from a shake, in VASP (12 atoms): 1,042 s on 16 vCPUs (AMD EPYC).", "a search of faces in a wider cell on the learned potential PET-MAD (48 atoms): 254 s on 16 vCPUs (Intel Xeon).", "r²SCAN relaxation of a slab, in VASP, 2 runs (48 atoms): 538 to 1,900 s each on 32 vCPUs (AMD EPYC, Intel Xeon).", "r²SCAN trial of moments, in VASP (48 atoms): 1,519 s on 32 vCPUs (AMD EPYC).", "r²SCAN relaxation of a slab, from a shake, in VASP (48 atoms): 2,928 s on 32 vCPUs (AMD EPYC).", "a search of a guest's sites on the learned potential PET-MAD (48 atoms): 147 s on 16 vCPUs (AMD EPYC).", "r²SCAN single point of the closed cell, in VASP, 3 runs (48 atoms): 535 to 3,479 s each on 32 vCPUs (AMD EPYC, Intel Xeon).", "r²SCAN single point of a slab, in VASP, 4 runs (48 atoms): 1,134 to 5,002 s each on 32 vCPUs (AMD EPYC).", "r²SCAN single point of a partly opened cut, in VASP, 12 runs (48 atoms): 600 to 11,244 s each on 32 vCPUs (AMD EPYC, Intel Xeon).", "PBEsol relaxation of the crystal, in VASP (3 atoms): 21 s on 16 vCPUs (AMD EPYC).", "PBEsol single point of the closed cell, in VASP, 2 runs (48 atoms): 426 to 1,578 s each on 32 vCPUs (AMD EPYC).", "PBEsol single point of a slab, in VASP, 5 runs (48 atoms): 687 to 4,904 s each on 32 vCPUs (AMD EPYC, Intel Xeon).", "PBEsol single point of a partly opened cut, in VASP, 2 runs (48 atoms): 433 to 1,108 s each on 32 vCPUs (AMD EPYC, Intel Xeon).", "RPBE relaxation of the crystal, in VASP (3 atoms): 29 s on 16 vCPUs (AMD EPYC).", "RPBE single point of the closed cell, in VASP, 2 runs (48 atoms): 679 to 1,630 s each on 32 vCPUs (AMD EPYC).", "RPBE single point of a slab, in VASP, 5 runs (48 atoms): 578 to 4,930 s each on 32 vCPUs (AMD EPYC, Intel Xeon).", "RPBE single point of a partly opened cut, in VASP, 2 runs (48 atoms): 501 to 1,420 s each on 32 vCPUs (AMD EPYC).", "r²SCAN+rVV10 single point of the closed cell, in VASP, 2 runs (48 atoms): 1,139 to 3,276 s each on 32 vCPUs (AMD EPYC, Intel Xeon).", "r²SCAN+rVV10 single point of a slab, in VASP, 4 runs (48 atoms): 1,374 to 4,292 s each on 32 vCPUs (AMD EPYC, Intel Xeon).", "r²SCAN+rVV10 single point of a partly opened cut, in VASP, 2 runs (48 atoms): 1,111 to 1,582 s each on 32 vCPUs (AMD EPYC).", "r²SCAN relaxation of the crystal with its guest, in VASP, 2 runs (48 atoms): 3,838 to 5,053 s each on 32 vCPUs (AMD EPYC, Intel Xeon)."]}